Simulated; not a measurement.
{"material": "Im-3 IrP₃(100) on P-4m2 AlInAs₂(001) [zincblende (100)]", "family": "junctions of semiconductors and insulators", "design": {"substrate": "AlInAs2", "film": "IrP3", "fit": 1}, "method": "One abrupt interface between two stoichiometric slabs in vacuum, at 0 K, with the film strained to the substrate. Indices are on the axes of each space group's standard setting. Each crystal was relaxed beforehand in r²SCAN+rVV10 in VASP. The learned potential PET-MAD ranked its faces and endings, and with D3 chose the arrangement, and but for magnetic metals and some other magnets set the film's thinning and inner displacements and each slab's far face, which DFT holds as they are. r²SCAN+rVV10 in our DFT code (PAW, 480 eV, dipole correction) relaxed up to 6 Å on each side of the interface, and the same atoms of each slab alone, for up to three pairs of endings. The values are those of the pair with the highest work of separation less the cost of its two cuts, which is the potential's less what the bare slabs gain in DFT. A further search with PET-MAD and D3 then tried AlInAs₂(001) with endings that keep alternate atoms of a plane, as on a chessboard. Its best pair of endings was relaxed in the same way, with its next if that was within 0.5 J/m², unless the potential put them over 1.5 J/m² behind the first search's best. They're ranked against single points of the first search's leading pair on that build. In that ranking the cuts' costs are from the bare slabs' DFT energies, with the potential's allowance for one face of a slab having relaxed more than the other. Any lead of under 0.4 J/m² then counts as a tie, as does one against a further pair that rests on the cost of a slab whose two faces are unlike. Band edges are those of the unstrained bulk crystals in HSE06, plus any spin–orbit shift, lined up by the atoms' potentials in each slab's middle, and followed to the interface along any field there. The spin–orbit shifts of AlInAs₂ and IrP₃ are from r²SCAN in VASP.", "check_against_measurements": {"summary": "The valence offsets were compared with published measurements on 103 pairs, whatever face was measured, and the conduction offsets on 40, many of them derived from measured gaps. They were 0.91 and 0.93 eV off (root mean square). Half of the valence offsets were within 0.38 eV, but 19 missed by over 1 eV, and the worst by 3.9 eV. Sorted afterwards, those with a face that is said to be made neutral by a partly filled plane, or with a warning of a field, did no better than predicting no change, and those with a gap of over 6 eV were about 1.2 eV off. The work and the dipole are unchecked. About a fifth of the library was added after this comparison: most of its magnets, ordered alloys and semimetals, every crystal of over 24 atoms, and those with Pr, Nd or a noble gas.", "properties": {"valence offset": {"bar": "missed, with a mean error in a change of 0.92 eV, against a bar of 0.35 and 1.76 for predicting no change", "least_change_taken_as_resolved": "0.95 eV"}, "conduction offset": {"bar": "missed, with a mean error in a change of 0.70 eV, against a bar of 0.35 and 1.42 for predicting no change", "least_change_taken_as_resolved": "0.95 eV"}}}, "warnings": ["Under this face, AlInAs₂'s ordered cell has planes with unlike shares of In and Al, where a random alloy's are alike. So its bare levels and the values belong to this ordering and ending, and needn't be the alloy's.", "AlInAs₂ is a small ordered cell, which stands for a crystal whose mixed atoms are usually disordered. Its gap and band edges may differ from a random one's by a few tenths of an eV.", "Nothing tests how far the two crystals would react in time, or whether this interface could be grown. Other faces, endings or oxygen contents can give very different values."], "caution": "Some of these results are doubtful; see the notes after them.", "substrate": {"formula": "AlInAs2", "space_group": "P-4m2", "lattice_lengths_A": [4.14, 4.14, 5.898], "face": "(001)", "cells_in_the_ending": 2, "outer_planes_before_relaxing": "As, Al₂ at 1.3 Å, As₂ at 2.7 Å", "on_the_relaxed_bare_face": "each element's outermost atom lies at a depth of 0.0 Å for As, 1.8 Å for Al and 4.6 Å for In", "hse06_gap_eV": 1.4, "r2scan_rvv10_gap_without_spin_orbit_coupling_eV": 1.22, "spin_orbit_coupling_included": true, "bare_ionisation_energy_eV": null, "bare_electron_affinity_eV": null}, "film": {"formula": "IrP3", "space_group": "Im-3", "lattice_lengths_A": [8.019, 8.019, 8.019], "face": "(100)", "cells_in_the_ending": 1, "outer_planes_before_relaxing": "P₂, P₄ at 1.1 Å, Ir₄ at 2.0 Å, P₄ at 2.9 Å (the cut goes through a plane of P₄, and leaves it partly filled, with P₂)", "on_the_relaxed_bare_face": "each element's outermost atom lies at a depth of 0.0 Å for P and 1.5 Å for Ir", "note": "The lattice lengths are the unstrained crystal's, and the bare levels the strained film's.", "hse06_gap_eV": 0.69, "r2scan_rvv10_gap_without_spin_orbit_coupling_eV": 0.29, "spin_orbit_coupling_included": true, "bare_ionisation_energy_eV": 4.94, "bare_electron_affinity_eV": 4.25}, "fit": "1 cell of IrP₃(100) on 4 of AlInAs₂(001), with [001] along [010], in 68.6 Å² and 160 atoms; the film is strained by +3.2% and +3.2% in the plane and −1.7% along its normal", "values": {"valence_offset_eV": 1.18, "conduction_offset_eV": 0.48, "work_of_separation_J_per_m2": null, "shortest_distance_across_A": 2.31, "interface_dipole_eV": null, "alignment": "staggered (type II), with the lower conduction edge in AlInAs₂ and the higher valence edge in IrP₃"}, "standard_errors": {"work_of_separation_J_per_m2": null, "valence_offset_eV": 0.29, "conduction_offset_eV": 0.29, "interface_dipole_eV": null, "shortest_distance_across_A": 0.03}, "definitions": {"valence_offset_eV": "The film's valence edge less the substrate's.", "conduction_offset_eV": "The film's conduction edge less the substrate's.", "work_of_separation_J_per_m2": "The energy to part the interface into two relaxed slabs, with the film still strained.", "shortest_distance_across_A": "The shortest distance between an atom of the substrate and one of the film.", "interface_dipole_eV": "How far joining raises the film's levels against the substrate's, from where a common vacuum level puts them.", "standard_errors": "Rough allowances for tied endings, a field in a slab, charge in r²SCAN's bands or a semimetal's gap on the k-mesh. They aren't statistical, and leave out the method's own error."}, "search": ["AlInAs₂(001) is made neutral by a partly filled outer plane, and ends, before relaxing and in 2 cells of its face, in As, Al₂ at 1.3 Å, As₂ at 2.7 Å", "IrP₃ ends, before relaxing and in one cell of its face, in P₂, P₄ at 1.1 Å, Ir₄ at 2.0 Å, P₄ at 2.9 Å (the cut goes through a plane of P₄, and leaves it partly filled, with P₂)", "AlInAs₂'s indices are on its ordered cell's axes, and its (001) is the (100) face of its parent zincblende"], "other_endings": null, "bonding": "shortest distance across 2.31 Å (P–As, the film's atom first); contacts within 1.17 times their covalent radii and 0.7 Å of both atoms' shortest: P–As 4.4 per nm² at 2.31–2.37 Å, P–Al 5.8 per nm² at 2.36–2.43 Å", "structure": {"cell_A": [[0.0, 8.28, 0.0], [-8.28, 0.0, 0.0], [0.0, 0.0, 61.44]], "symbols": "As In In As As Al Al As As In In As As Al Al As As In In As As Al Al As As In In As As Al Al As As In In As As Al Al As As In In As As Al Al As As In In As As Al Al As As In In As As Al Al As P P P P P P Ir Ir Ir Ir P P P P P P P P P P P P Ir Ir Ir Ir P P P P P P P P P P P P Ir Ir Ir Ir P P P P P P P P P P P P Ir Ir Ir Ir P P P P P P P P P P P P Ir Ir Ir Ir P P P P P P P P P P P P Ir Ir Ir Ir P P P P P P", "substrate_atoms": 64, "positions_from_the_learned_potential_A": [[-6.21, 4.11, 6.91], [-0.46, 0.01, 8.86], [-7.82, 4.14, 8.85], [-8.28, 6.21, 10.4], [-0.0, 2.08, 10.41], [-6.21, 2.05, 11.77], [-6.21, 6.23, 11.77], [-6.21, 4.14, 13.11], [-2.07, 4.14, 13.11], [0.0, 0.0, 14.71], [0.0, 4.14, 14.71], [0.0, 6.21, 16.31], [0.0, 2.07, 16.31], [-6.21, 2.07, 17.66], [-6.21, 6.21, 17.66], [-6.21, 4.14, 19.01], [-2.07, 4.14, 19.01], [0.0, 0.0, 20.61], [0.0, 4.14, 20.61], [0.0, 6.21, 22.21], [0.0, 2.07, 22.21], [-6.21, 2.07, 23.56], [-6.21, 6.21, 23.56], [-6.21, 4.14, 24.9], [-2.07, 4.14, 24.9], [-0.0, 0.03, 26.52], [-0.03, 4.14, 26.53], [-0.11, 6.24, 28.13], [-8.23, 2.07, 28.15], [-6.07, 2.31, 29.39], [-6.23, 6.14, 29.3], [-2.35, 4.18, 30.67], [-2.07, 8.25, 6.91], [-4.6, 4.15, 8.86], [-3.68, 0.0, 8.85], [-4.14, 2.07, 10.4], [-4.14, 6.22, 10.41], [-2.07, 6.19, 11.77], [-2.07, 2.09, 11.77], [-2.07, 0.0, 13.11], [-6.21, 0.0, 13.11], [-4.14, 4.14, 14.71], [-4.14, 0.0, 14.71], [-4.14, 2.07, 16.31], [-4.14, 6.21, 16.31], [-2.07, 6.21, 17.66], [-2.07, 2.07, 17.66], [-2.07, 0.0, 19.01], [-6.21, 0.0, 19.01], [-4.14, 4.14, 20.61], [-4.14, 0.0, 20.61], [-4.14, 2.07, 22.21], [-4.14, 6.21, 22.21], [-2.07, 6.21, 23.56], [-2.07, 2.07, 23.56], [-2.07, 0.0, 24.9], [-6.21, 0.0, 24.9], [-4.1, 4.13, 26.52], [-4.15, 8.27, 26.45], [-4.02, 2.0, 28.06], [-4.11, 6.25, 28.08], [-2.14, 6.3, 29.59], [-1.99, 2.06, 29.57], [-6.16, 0.06, 30.42], [-5.12, 5.33, 54.53], [-7.13, 5.31, 54.53], [-1.99, 1.07, 53.17], [-1.99, 7.19, 53.21], [-7.17, 0.0, 52.84], [-5.09, 0.01, 52.85], [-8.24, 1.99, 52.41], [-4.07, 6.24, 52.53], [-8.19, 6.23, 52.53], [-4.02, 1.99, 52.41], [-0.86, 4.13, 51.79], [-3.12, 4.13, 51.79], [-6.13, 2.99, 51.8], [-6.13, 5.32, 51.74], [-0.8, 1.13, 50.55], [-3.16, 7.12, 50.57], [-0.81, 7.12, 50.57], [-3.17, 1.13, 50.55], [-6.13, 5.34, 49.48], [-6.13, 2.94, 49.51], [-3.13, 4.14, 49.42], [-0.84, 4.14, 49.42], [-4.06, 6.21, 48.62], [-8.2, 2.07, 48.62], [-4.06, 2.07, 48.62], [-8.2, 6.21, 48.62], [-4.98, 8.28, 47.83], [-7.27, 8.28, 47.83], [-1.99, 7.07, 47.77], [-1.99, 1.2, 47.77], [-4.94, 5.28, 46.65], [-7.31, 3.0, 46.65], [-4.94, 3.0, 46.65], [-7.31, 5.28, 46.65], [-1.99, 1.2, 45.53], [-1.99, 7.07, 45.53], [-7.27, 8.28, 45.47], [-4.98, 8.28, 45.47], [-8.2, 2.07, 44.68], [-4.06, 6.21, 44.68], [-8.2, 6.21, 44.68], [-4.06, 2.07, 44.68], [-0.84, 4.14, 43.88], [-3.13, 4.14, 43.89], [-6.13, 2.93, 43.83], [-6.13, 5.34, 43.83], [-0.8, 1.14, 42.71], [-3.17, 7.14, 42.71], [-0.8, 7.14, 42.71], [-3.18, 1.14, 42.71], [-6.13, 5.34, 41.59], [-6.13, 2.93, 41.59], [-3.13, 4.14, 41.53], [-0.84, 4.14, 41.53], [-4.06, 6.21, 40.74], [-8.2, 2.07, 40.74], [-4.06, 2.07, 40.74], [-8.2, 6.21, 40.74], [-4.98, 8.28, 39.94], [-7.27, 8.28, 39.94], [-1.99, 7.07, 39.89], [-1.99, 1.2, 39.88], [-4.94, 5.28, 38.77], [-7.31, 3.0, 38.76], [-4.94, 3.0, 38.76], [-7.31, 5.28, 38.76], [-1.99, 1.2, 37.65], [-1.99, 7.07, 37.65], [-7.27, 8.28, 37.59], [-4.98, 8.28, 37.59], [-8.2, 2.07, 36.8], [-4.06, 6.21, 36.79], [-8.2, 6.21, 36.79], [-4.06, 2.07, 36.8], [-0.84, 4.14, 36.01], [-3.12, 4.14, 36.04], [-6.13, 2.94, 35.94], [-6.13, 5.34, 35.93], [-0.79, 1.15, 34.82], [-3.19, 7.14, 34.84], [-0.78, 7.11, 34.81], [-3.18, 1.14, 34.84], [-6.13, 5.32, 33.67], [-6.15, 2.96, 33.69], [-3.12, 4.17, 33.71], [-0.88, 4.14, 33.64], [-4.01, 6.27, 32.97], [-8.26, 2.04, 32.96], [-4.06, 2.09, 32.92], [-8.24, 6.23, 32.94], [-5.02, 0.02, 32.44], [-7.24, 0.0, 32.46], [-2.0, 7.15, 31.88], [-1.99, 1.17, 31.86], [-6.42, 4.31, 30.78], [-4.46, 3.41, 31.05]], "relaxed_positions_A": [[-6.21, 4.11, 6.91], [-0.46, 0.01, 8.86], [-7.82, 4.14, 8.85], [-8.28, 6.21, 10.4], [-0.0, 2.08, 10.41], [-6.21, 2.05, 11.77], [-6.21, 6.23, 11.77], [-6.21, 4.14, 13.11], [-2.07, 4.14, 13.11], [0.0, 0.0, 14.71], [0.0, 4.14, 14.71], [0.0, 6.21, 16.31], [0.0, 2.07, 16.31], [-6.21, 2.07, 17.66], [-6.21, 6.21, 17.66], [-6.21, 4.14, 19.01], [-2.07, 4.14, 19.01], [0.0, 0.0, 20.61], [0.0, 4.14, 20.61], [0.0, 6.21, 22.21], [0.0, 2.07, 22.21], [-6.21, 2.07, 23.56], [-6.21, 6.21, 23.56], [-6.21, 4.14, 24.9], [-2.07, 4.14, 24.9], [-0.01, 0.12, 26.53], [-0.03, 4.21, 26.52], [-0.24, 6.3, 28.1], [-8.16, 2.19, 28.2], [-5.92, 2.15, 29.3], [-6.44, 6.04, 29.36], [-2.71, 4.23, 30.77], [-2.07, 8.25, 6.91], [-4.6, 4.15, 8.86], [-3.68, 0.0, 8.85], [-4.14, 2.07, 10.4], [-4.14, 6.22, 10.41], [-2.07, 6.19, 11.77], [-2.07, 2.09, 11.77], [-2.07, 0.0, 13.11], [-6.21, 0.0, 13.11], [-4.14, 4.14, 14.71], [-4.14, 0.0, 14.71], [-4.14, 2.07, 16.31], [-4.14, 6.21, 16.31], [-2.07, 6.21, 17.66], [-2.07, 2.07, 17.66], [-2.07, 0.0, 19.01], [-6.21, 0.0, 19.01], [-4.14, 4.14, 20.61], [-4.14, 0.0, 20.61], [-4.14, 2.07, 22.21], [-4.14, 6.21, 22.21], [-2.07, 6.21, 23.56], [-2.07, 2.07, 23.56], [-2.07, 0.0, 24.9], [-6.21, 0.0, 24.9], [-4.1, 4.09, 26.52], [-4.15, 8.19, 26.46], [-3.85, 1.94, 28.02], [-4.29, 6.17, 28.11], [-2.27, 6.28, 29.57], [-1.93, 2.16, 29.68], [-6.11, -0.03, 30.35], [-5.04, 5.29, 54.52], [-7.05, 5.26, 54.52], [-1.9, 1.02, 53.16], [-1.9, 7.15, 53.2], [-7.08, -0.04, 52.83], [-5.01, -0.04, 52.84], [-8.15, 1.95, 52.4], [-3.98, 6.19, 52.52], [-8.1, 6.18, 52.52], [-3.93, 1.95, 52.4], [-0.77, 4.08, 51.78], [-3.03, 4.08, 51.78], [-6.04, 2.94, 51.79], [-6.04, 5.27, 51.72], [-0.72, 1.08, 50.53], [-3.08, 7.07, 50.56], [-0.73, 7.07, 50.56], [-3.09, 1.08, 50.54], [-6.04, 5.29, 49.47], [-6.04, 2.89, 49.5], [-3.05, 4.09, 49.41], [-0.76, 4.09, 49.41], [-3.97, 6.16, 48.61], [-8.11, 2.02, 48.61], [-3.97, 2.02, 48.61], [-8.11, 6.16, 48.61], [-4.9, 8.23, 47.82], [-7.19, 8.23, 47.82], [-1.9, 7.03, 47.76], [-1.9, 1.16, 47.76], [-4.85, 5.23, 46.64], [-7.23, 2.96, 46.64], [-4.85, 2.96, 46.64], [-7.23, 5.23, 46.64], [-1.9, 1.16, 45.52], [-1.9, 7.03, 45.52], [-7.19, 8.23, 45.46], [-4.9, 8.23, 45.46], [-8.11, 2.02, 44.67], [-3.97, 6.16, 44.67], [-8.11, 6.16, 44.67], [-3.97, 2.02, 44.67], [-0.76, 4.09, 43.87], [-3.05, 4.09, 43.88], [-6.04, 2.89, 43.82], [-6.04, 5.29, 43.82], [-0.71, 1.09, 42.7], [-3.09, 7.1, 42.7], [-0.71, 7.1, 42.7], [-3.09, 1.09, 42.7], [-6.04, 5.3, 41.58], [-6.04, 2.89, 41.58], [-3.05, 4.09, 41.52], [-0.76, 4.09, 41.52], [-3.97, 6.16, 40.73], [-8.11, 2.02, 40.72], [-3.97, 2.02, 40.72], [-8.11, 6.16, 40.73], [-4.9, 8.23, 39.93], [-7.19, 8.23, 39.93], [-1.9, 7.03, 39.88], [-1.9, 1.16, 39.87], [-4.85, 5.23, 38.75], [-7.23, 2.96, 38.75], [-4.85, 2.96, 38.75], [-7.23, 5.23, 38.75], [-1.9, 1.16, 37.64], [-1.9, 7.03, 37.64], [-7.19, 8.23, 37.58], [-4.9, 8.23, 37.58], [-8.11, 2.02, 36.78], [-3.97, 6.16, 36.78], [-8.11, 6.16, 36.78], [-3.97, 2.02, 36.78], [-0.77, 4.09, 36.0], [-3.04, 4.09, 36.02], [-6.04, 2.9, 35.95], [-6.04, 5.29, 35.93], [-0.72, 1.1, 34.8], [-3.08, 7.09, 34.81], [-0.7, 7.07, 34.78], [-3.1, 1.1, 34.8], [-6.02, 5.27, 33.67], [-6.06, 2.91, 33.72], [-3.03, 4.11, 33.66], [-0.78, 4.08, 33.64], [-3.9, 6.21, 32.93], [-8.17, 2.01, 32.93], [-4.03, 2.05, 32.9], [-8.08, 6.12, 32.88], [-4.94, -0.05, 32.37], [-7.16, -0.06, 32.41], [-1.89, 7.11, 31.83], [-1.91, 1.15, 31.87], [-6.91, 4.5, 31.09], [-4.91, 3.39, 31.05]], "largest_force_eV_per_A": 0.071}, "notes_on_the_results": {"warnings": ["Alone, the slab of AlInAs₂ has states deep in its gap, as a face that isn't fully reconstructed does. Its bare levels, the dipole and the work may therefore be far from a real surface's, and so may the line-up where the crystals hardly bond.", "Alone, the slab of IrP₃ has states deep in its gap, as a face that isn't fully reconstructed does. Its bare levels, the dipole and the work may therefore be far from a real surface's, and so may the line-up where the crystals hardly bond.", "In r²SCAN's narrower gaps the two crystals' bands overlap, so charge that passes between them may make the offsets too small.", "The joined cell has rearranged, moving an atom of P in IrP₃ by 1.6 Å, and another search could end elsewhere.", "Alone, the slab of IrP₃ has rearranged, moving an atom of P by 1.3 Å, much as in the joined cell. Its bare levels are that slab's, and the work is measured against it.", "Another arrangement ties with the reported one, so its values could have come first.", "A pair of endings that didn't go on to DFT is about as low in the potential, and the standard errors don't allow for it.", "The comparison with measurements was made on an earlier build than this pair's runs, and wasn't repeated on theirs."], "why_null": "Values of bare_ionisation_energy_eV, bare_electron_affinity_eV, work_of_separation_J_per_m2, interface_dipole_eV and other_endings that aren't known to be sound are left out."}, "run_times": ["structure search with the learned potential PET-MAD and D3 (160 atoms): 412 s on 16 vCPUs (AMD EPYC).", "r²SCAN+rVV10 potentials and edges of a bulk crystal in our DFT code, 2 runs (4 to 16 atoms): 4 to 5 s each on 16 vCPUs (AMD EPYC).", "HSE06 band edges of a bulk crystal in our DFT code, 2 runs (4 to 16 atoms): 7 to 12 s each on 16 vCPUs (AMD EPYC).", "r²SCAN+rVV10 relaxation of a slab in our DFT code, 3 runs (64 to 160 atoms): 69 to 365 s each on 16 vCPUs (AMD EPYC, Intel Xeon).", "r²SCAN+rVV10 single point of a slab in our DFT code, 3 runs (64 to 160 atoms): 112 to 289 s each on 16 vCPUs (AMD EPYC, Intel Xeon).", "structure search with the learned potential PET-MAD and D3 (160 atoms): 460 s on 16 vCPUs (AMD EPYC).", "r²SCAN+rVV10 single point of a slab in our DFT code, 3 runs (160 atoms): 161 to 192 s each on 32 vCPUs (AMD EPYC, Intel Xeon).", "r²SCAN+rVV10 single point of a slab in our DFT code (64 atoms): 172 s on 8 vCPUs (AMD EPYC).", "r²SCAN+rVV10 single point of a slab in our DFT code, 4 runs (64 to 96 atoms): 71 to 118 s each on 16 vCPUs (AMD EPYC, Intel Xeon).", "potentials and band edges of a bulk crystal in our DFT code, in r²SCAN+rVV10, 2 runs (4 to 16 atoms): 5 s each on 16 vCPUs (Intel Xeon).", "r²SCAN+rVV10 relaxation of a slab in our DFT code, 3 runs (96 to 160 atoms): 60 to 437 s each on 16 vCPUs (AMD EPYC).", "r²SCAN+rVV10 relaxation of a slab in our DFT code, 2 runs (64 atoms): 100 to 144 s each on 8 vCPUs (AMD EPYC).", "energies of bare slabs, with their faces cut and relaxed, in the learned potential PET-MAD with D3, 2 runs (96 atoms): 78 to 79 s each on 4 vCPUs (AMD EPYC).", "HSE06 band edges of AlInAs₂, at listed points and over the zone, in our DFT code (4 atoms): 10 s on 16 vCPUs (AMD EPYC).", "HSE06 band edges of IrP₃, at listed points and over the zone, in our DFT code (16 atoms): 23 s on 16 vCPUs (AMD EPYC)."]}